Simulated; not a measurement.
{"material": "amorphous Ge₁₉As₁₄Se₃₄.₈Te₃₂.₂", "family": "chalcogenide glasses", "design": {"Ge": 19, "As": 14, "Sb": 0, "Si": 0, "Ga": 0, "chalcogens": {"Se": 52, "Te": 48}}, "nominal_atomic_percent": {"Ge": 19, "As": 14, "Se": 34.84, "Te": 32.16}, "method": "One small cell of this glass, which a learned potential quenched from the melt. r²SCAN-D3 in the DFT code relaxed the atoms without spin, in a cell whose volume the potential had set, and HSE06 was run on the result. A gap lies between a cell's highest filled and lowest empty levels at Γ. The gap without tail states leaves about four orbitals per hundred atoms out of each band. The formation energy is from the elements' crystals, with no correction. The quench is many orders of magnitude faster than any real melt's, and the glass has no hydrogen or pores, so a deposited film may be denser or lighter. This composition may crystallise or unmix when it is really melted. In tests r²SCAN-D3 lowered the potential's resting cells by 20 to 75 meV/atom, so the potential's structures are approximate.", "check_against_measurements": "None of these values has been checked against measurements.", "atoms_in_the_cell": {"As": 10, "Ge": 15, "Se": 27, "Te": 25}, "shows_crystalline_order": false, "formation_energy_ev_per_atom": -0.039, "r2scan_gap_ev": 0.518, "r2scan_gap_without_tail_states_ev": 1.192, "hse06_gap_ev": 0.853, "hse06_gap_without_tail_states_ev": 1.627, "relaxation": {"converged": true, "steps": 13, "energy_change_ev": -1.707, "largest_force_left_ev_per_angstrom": 0.022}, "structure_from_the_learned_potential": {"cubic_cell_side_angstrom": 13.663, "positions_angstrom": {"As": [[10.666, 4.243, 12.7], [7.02, 9.2, 11.841], [7.534, 5.372, 1.14], [2.485, 11.302, 9.952], [2.191, 0.81, 10.534], [0.267, 5.876, 1.221], [11.666, 13.368, 2.656], [9.642, 13.338, 6.009], [8.53, 7.064, 5.55], [1.592, 8.955, 1.471]], "Ge": [[12.991, 10.607, 7.246], [5.134, 6.835, 3.934], [5.491, 4.411, 8.526], [9.118, 11.841, 13.645], [7.871, 13.608, 3.101], [7.967, 1.561, 8.823], [13.63, 13.21, 5.189], [3.743, 8.05, 0.524], [10.896, 6.052, 2.703], [3.818, 4.488, 1.486], [5.387, 8.094, 8.783], [12.233, 11.212, 13.504], [4.514, 9.082, 12.061], [2.714, 11.096, 4.521], [11.57, 8.189, 8.437]], "Se": [[12.707, 11.496, 3.855], [6.0, 3.52, 1.253], [5.59, 8.242, 2.079], [8.812, 0.376, 0.916], [11.798, 6.901, 0.672], [10.487, 1.993, 11.747], [0.669, 12.618, 10.86], [13.056, 12.973, 7.477], [6.897, 11.126, 13.284], [10.487, 10.389, 1.282], [3.681, 5.041, 7.113], [2.315, 13.356, 5.163], [7.972, 13.072, 7.749], [10.717, 9.846, 6.957], [9.699, 7.909, 3.614], [6.956, 5.451, 4.624], [3.801, 11.358, 11.981], [12.752, 1.396, 4.034], [6.886, 6.274, 9.035], [3.431, 5.856, 13.258], [13.457, 9.396, 9.266], [13.089, 13.301, 0.694], [8.752, 1.508, 4.68], [3.526, 7.851, 10.237], [3.163, 5.595, 3.493], [6.959, 3.028, 7.258], [3.456, 13.243, 8.895]], "Te": [[12.155, 5.54, 10.818], [5.097, 10.689, 5.502], [10.417, 2.39, 9.221], [13.169, 5.47, 3.744], [3.109, 2.613, 6.364], [4.575, 3.234, 10.681], [5.252, 0.035, 3.094], [12.423, 6.099, 7.054], [8.193, 5.138, 12.263], [10.159, 7.452, 10.447], [6.785, 10.198, 9.417], [9.972, 5.03, 6.52], [0.867, 9.432, 5.403], [2.299, 2.332, 1.36], [8.684, 11.51, 4.36], [10.614, 11.844, 11.53], [13.621, 3.362, 0.38], [2.783, 11.243, 1.911], [6.613, 1.358, 11.022], [1.54, 4.497, 10.469], [0.631, 2.39, 9.046], [5.035, 2.48, 4.325], [4.397, 8.134, 6.256], [9.502, 3.932, 2.195], [0.412, 9.448, 12.842]]}}, "structure_relaxed_by_dft": {"cubic_cell_side_angstrom": 13.663, "positions_angstrom": {"As": [[10.74, 3.998, 12.59], [6.904, 9.012, 12.153], [7.716, 5.21, 1.117], [2.362, 11.527, 10.128], [2.253, 1.075, 10.623], [0.206, 5.888, 1.018], [11.483, 13.484, 2.506], [9.456, 13.123, 6.112], [8.573, 7.118, 5.567], [1.41, 8.98, 1.46]], "Ge": [[13.055, 10.551, 7.152], [5.168, 7.085, 4.081], [5.529, 4.227, 8.495], [9.099, 11.796, 13.585], [7.805, 13.34, 3.178], [7.959, 1.39, 8.86], [13.427, 13.279, 5.035], [3.636, 8.082, 0.663], [11.035, 5.981, 2.779], [4.039, 4.445, 1.538], [5.476, 8.115, 8.866], [12.246, 11.358, 13.389], [4.422, 9.242, 12.206], [2.505, 11.174, 4.368], [11.672, 8.132, 8.513]], "Se": [[12.471, 11.594, 3.704], [6.161, 3.36, 1.266], [5.401, 8.613, 2.248], [8.433, 0.232, 0.907], [11.667, 6.801, 0.641], [10.798, 1.811, 11.486], [0.562, 12.923, 10.877], [13.079, 12.903, 7.376], [6.885, 11.06, 13.405], [10.582, 10.54, 1.288], [3.823, 4.699, 6.912], [2.102, 13.465, 4.871], [7.691, 12.945, 7.715], [10.771, 9.838, 7.085], [9.93, 7.842, 3.73], [6.985, 5.628, 4.544], [3.756, 11.52, 12.121], [12.547, 1.507, 3.959], [6.85, 6.211, 8.838], [3.828, 5.91, 13.354], [13.662, 9.357, 9.124], [12.966, 13.499, 0.545], [8.712, 1.29, 4.642], [3.557, 8.024, 10.33], [3.393, 5.616, 3.561], [6.992, 2.869, 7.245], [3.413, 13.407, 9.011]], "Te": [[12.074, 5.406, 10.818], [4.974, 11.029, 5.291], [10.507, 2.07, 9.001], [13.441, 5.617, 3.637], [2.934, 2.345, 6.601], [4.595, 3.242, 10.715], [5.155, 13.428, 3.169], [12.367, 6.08, 6.985], [8.372, 5.045, 12.217], [10.17, 7.408, 10.509], [7.057, 9.994, 9.703], [9.834, 5.087, 6.776], [0.751, 9.38, 5.199], [2.214, 2.616, 1.955], [8.643, 11.226, 4.44], [10.538, 11.789, 11.429], [0.284, 3.399, 0.097], [2.507, 11.325, 1.766], [6.834, 1.244, 11.105], [2.139, 4.941, 10.215], [0.909, 2.768, 9.084], [4.743, 2.267, 4.234], [4.31, 8.436, 6.392], [9.582, 3.851, 2.384], [0.291, 9.419, 12.767]]}}, "run_times": ["a learned potential's quench at 0.5 K/ps in LAMMPS, 4 melts to a run, 4 runs (399 to 401 atoms): 6,131 to 7,437 s each on 4 vCPUs (AMD EPYC).", "a learned potential's quench of 6 small cells in LAMMPS (81 atoms): 298 s on 4 vCPUs (AMD EPYC).", "r²SCAN-D3 relaxation, 6 runs (77 to 81 atoms): 130 to 451 s each on 16 vCPUs (AMD EPYC, Intel Xeon).", "r²SCAN-D3 single point, 6 runs (77 to 81 atoms): 10 to 27 s each on 16 vCPUs (AMD EPYC, Intel Xeon).", "HSE06 single point, 6 runs (77 to 81 atoms): 28 to 86 s each on 16 vCPUs (AMD EPYC, Intel Xeon)."]}